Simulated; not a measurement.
{"material": "P-3m1 ThCu₂P₂(0001) on P4mm BaTiO₃(100)", "family": "junctions of semiconductors and insulators", "design": {"substrate": "BaTiO3", "film": "ThCu2P2", "fit": 1}, "method": "One abrupt interface between two stoichiometric slabs in vacuum, at 0 K, with the film strained to the substrate. Indices are on the axes of each space group's standard setting. Each crystal was relaxed beforehand in r²SCAN+rVV10 in VASP. The learned potential PET-MAD ranked its faces and endings, and with D3 chose the arrangement, and but for magnetic metals and some other magnets set the film's thinning and inner displacements and each slab's far face, which DFT holds as they are. r²SCAN+rVV10 in our DFT code (PAW, 480 eV, dipole correction) relaxed up to 6 Å on each side of the interface, and the same atoms of each slab alone, for up to three pairs of endings. The values are those of the pair with the highest work of separation less the cost of its two cuts, which is the potential's less what the bare slabs gain in DFT. Band edges are those of the unstrained bulk crystals in HSE06, plus any spin–orbit shift from r²SCAN in VASP, lined up by the atoms' potentials in each slab's middle, and followed to the interface along any field there.", "check_against_measurements": {"summary": "The valence offsets were compared with published measurements on 103 pairs, whatever face was measured, and the conduction offsets on 40, many of them derived from measured gaps. They were 0.91 and 0.93 eV off (root mean square). Half of the valence offsets were within 0.38 eV, but 19 missed by over 1 eV, and the worst by 3.9 eV. Sorted afterwards, those with a face that is said to be made neutral by a partly filled plane, or with a warning of a field, did no better than predicting no change, and those with a gap of over 6 eV were about 1.2 eV off. The work and the dipole are unchecked. About a fifth of the library was added after this comparison: most of its magnets, ordered alloys and semimetals, every crystal of over 24 atoms, and those with Pr, Nd or a noble gas.", "properties": {"valence offset": {"bar": "missed, with a mean error in a change of 0.92 eV, against a bar of 0.35 and 1.76 for predicting no change", "least_change_taken_as_resolved": "0.95 eV"}, "conduction offset": {"bar": "missed, with a mean error in a change of 0.70 eV, against a bar of 0.35 and 1.42 for predicting no change", "least_change_taken_as_resolved": "0.95 eV"}}}, "warnings": ["Nothing tests how far the two crystals would react in time, or whether this interface could be grown. Other faces, endings or oxygen contents can give very different values."], "caution": "Some of these results are doubtful; see the notes after them.", "substrate": {"formula": "BaTiO3", "space_group": "P4mm", "lattice_lengths_A": [3.976, 3.976, 4.038], "face": "(100)", "cells_in_the_ending": 1, "outer_planes_before_relaxing": "TiO₂, BaO at 2.0 Å", "on_the_relaxed_bare_face": "each element's outermost atom lies at a depth of 0.0 Å for O, 0.1 Å for Ti and 1.9 Å for Ba", "hse06_gap_eV": 3.28, "r2scan_rvv10_gap_without_spin_orbit_coupling_eV": 2.21, "spin_orbit_coupling_included": true, "bare_ionisation_energy_eV": 7.45, "bare_electron_affinity_eV": 4.17}, "film": {"formula": "ThCu2P2", "space_group": "P-3m1", "lattice_lengths_A": [3.998, 3.998, 6.475], "face": "(0001)", "cells_in_the_ending": 1, "outer_planes_before_relaxing": "Cu, P at 0.6 Å, Th at 2.4 Å", "on_the_relaxed_bare_face": "each element's outermost atom lies at a depth of 0.0 Å for Cu, 0.3 Å for P and 2.1 Å for Th", "note": "The lattice lengths are the unstrained crystal's, and the bare levels the strained film's.", "hse06_gap_eV": 0.35, "r2scan_rvv10_gap_without_spin_orbit_coupling_eV": 0.2, "spin_orbit_coupling_included": true, "bare_ionisation_energy_eV": 4.79, "bare_electron_affinity_eV": 4.44}, "fit": "6 cells of ThCu₂P₂(0001) on 5 of BaTiO₃(100), with [11-20] along [010], in 80.3 Å² and 245 atoms; the film is strained by −0.5% and −2.8% in the plane and +1.3% along its normal", "values": {"valence_offset_eV": 2.76, "conduction_offset_eV": -0.17, "work_of_separation_J_per_m2": 0.91, "shortest_distance_across_A": 2.04, "interface_dipole_eV": 0.1, "alignment": "straddling (type I), with the lower conduction edge in ThCu₂P₂ and the higher valence edge in ThCu₂P₂"}, "standard_errors": {"valence_offset_eV": 0.2, "conduction_offset_eV": 0.2, "interface_dipole_eV": 0.2}, "definitions": {"valence_offset_eV": "The film's valence edge less the substrate's.", "conduction_offset_eV": "The film's conduction edge less the substrate's.", "work_of_separation_J_per_m2": "The energy to part the interface into two relaxed slabs, with the film still strained.", "shortest_distance_across_A": "The shortest distance between an atom of the substrate and one of the film.", "interface_dipole_eV": "How far joining raises the film's levels against the substrate's, from where a common vacuum level puts them.", "standard_errors": "Rough allowances for tied endings, a field in a slab, charge in r²SCAN's bands or a semimetal's gap on the k-mesh. They aren't statistical, and leave out the method's own error."}, "search": ["the learned potential PET-MAD, with D3's dispersion, relaxed 32 placings of 2 pairs of endings, and has a work of separation of 1.07 J/m² for this one", "BaTiO₃ ends, before relaxing and in one cell of its face, in TiO₂, BaO at 2.0 Å", "ThCu₂P₂ ends, before relaxing and in one cell of its face, in Cu, P at 0.6 Å, Th at 2.4 Å"], "other_endings": ["in the same DFT with BaTiO₃ ending in BaO, TiO₂ at 2.0 Å, which ranks 0.28 J/m² behind: valence offset +0.67 eV, conduction offset −2.26 eV, dipole +1.63 eV and work of separation 0.62 J/m², with a bare ionisation energy of 3.83 eV for BaTiO₃ and Cu–O nearest across (its joined cell's furthest atom, of Cu, moved 0.49 Å; less sure, for a field in a slab and next to no gap in the joined cell)"], "bonding": "shortest distance across 2.04 Å (Cu–O, the film's atom first); contacts within 1.17 times their covalent radii and 0.7 Å of both atoms' shortest: Cu–O 5.0 per nm² at 2.04–2.16 Å, Cu–Ti 2.5 per nm² at 2.70–2.81 Å, P–Ti 3.7 per nm² at 2.76–3.03 Å", "structure": {"cell_A": [[3.976, 0.0, 0.0], [0.0, 20.19, 0.0], [0.0, 0.0, 57.6]], "symbols": "Ba O Ti O O Ba O Ti O O Ba O Ti O O Ba O Ti O O Ba O Ti O O Ba O Ti O O Ba O Ti O O Ba O Ti O O Ba O Ti O O Ba O Ti O O Ba O Ti O O Ba O Ti O O Ba O Ti O O Ba O Ti O O Ba O Ti O O Ba O Ti O O Ba O Ti O O Ba O Ti O O Ba O Ti O O Ba O Ti O O Ba O Ti O O Ba O Ti O O Ba O Ti O O Ba O Ti O O Ba O Ti O O Cu P Th P Cu Cu P Th P Cu Cu P Th P Cu Cu P Th P Cu Cu P Th P Cu Cu P Th P Cu Cu P Th P Cu Cu P Th P Cu Cu P Th P Cu Cu P Th P Cu Cu P Th P Cu Cu P Th P Cu Cu P Th P Cu Cu P Th P Cu Cu P Th P Cu Cu P Th P Cu Cu P Th P Cu Cu P Th P Cu Cu P Th P Cu Cu P Th P Cu Cu P Th P Cu Cu P Th P Cu Cu P Th P Cu Cu P Th P Cu", "substrate_atoms": 125, "positions_from_the_learned_potential_A": [[0.01, 0.02, 6.78], [1.98, 1.97, 6.73], [2.0, 2.07, 8.62], [1.99, 3.97, 8.63], [3.97, 1.98, 8.64], [0.0, 0.01, 10.68], [1.99, 1.97, 10.67], [1.99, 2.09, 12.64], [1.99, 3.95, 12.64], [0.0, 1.97, 12.64], [0.0, 0.01, 14.63], [1.99, 1.97, 14.63], [1.99, 2.09, 16.62], [1.99, 3.95, 16.62], [0.0, 1.97, 16.62], [0.0, 0.01, 18.61], [1.99, 1.97, 18.61], [1.92, 2.12, 20.6], [2.02, 3.98, 20.64], [0.05, 2.0, 20.6], [3.95, 20.16, 22.54], [2.01, 1.96, 22.58], [1.87, 1.85, 24.51], [2.03, 3.67, 24.81], [0.07, 1.75, 24.52], [0.01, 4.06, 6.78], [1.98, 6.01, 6.73], [2.0, 6.11, 8.62], [1.99, 8.01, 8.63], [3.97, 6.02, 8.64], [0.0, 4.05, 10.68], [1.99, 6.01, 10.67], [1.99, 6.13, 12.64], [1.99, 7.99, 12.64], [0.0, 6.01, 12.64], [0.0, 4.05, 14.63], [1.99, 6.01, 14.63], [1.99, 6.13, 16.62], [1.99, 7.99, 16.62], [0.0, 6.01, 16.62], [0.0, 4.05, 18.61], [1.99, 6.01, 18.61], [1.92, 6.09, 20.56], [2.01, 7.94, 20.61], [0.06, 5.98, 20.65], [3.95, 4.01, 22.83], [2.0, 5.98, 22.75], [1.99, 6.35, 24.57], [1.98, 8.1, 24.43], [0.02, 6.13, 24.78], [0.01, 8.1, 6.78], [1.98, 10.04, 6.73], [2.0, 10.15, 8.62], [1.99, 12.04, 8.63], [3.97, 10.06, 8.64], [0.0, 8.09, 10.68], [1.99, 10.05, 10.67], [1.99, 10.16, 12.64], [1.99, 12.03, 12.64], [0.0, 10.05, 12.64], [0.0, 8.09, 14.63], [1.99, 10.05, 14.63], [1.99, 10.16, 16.62], [1.99, 12.03, 16.62], [0.0, 10.05, 16.62], [0.0, 8.09, 18.61], [1.99, 10.05, 18.61], [1.95, 10.2, 20.54], [2.01, 12.05, 20.58], [0.04, 10.06, 20.57], [0.01, 8.12, 22.55], [1.99, 10.1, 22.52], [2.12, 10.25, 24.38], [2.01, 12.06, 24.5], [3.93, 10.08, 24.43], [0.01, 12.13, 6.78], [1.98, 14.08, 6.73], [2.0, 14.19, 8.62], [1.99, 16.08, 8.63], [3.97, 14.09, 8.64], [0.0, 12.13, 10.68], [1.99, 14.09, 10.67], [1.99, 14.2, 12.64], [1.99, 16.07, 12.64], [0.0, 14.09, 12.64], [0.0, 12.13, 14.63], [1.99, 14.09, 14.63], [1.99, 14.2, 16.62], [1.99, 16.07, 16.62], [0.0, 14.09, 16.62], [0.0, 12.13, 18.61], [1.99, 14.09, 18.61], [1.95, 14.2, 20.54], [2.01, 16.03, 20.58], [0.04, 14.08, 20.61], [0.02, 12.18, 22.61], [2.01, 14.14, 22.68], [1.94, 14.18, 24.58], [2.03, 16.06, 24.69], [0.07, 13.99, 24.73], [0.01, 16.17, 6.78], [1.98, 18.12, 6.73], [2.0, 18.23, 8.62], [1.99, 20.12, 8.63], [3.97, 18.13, 8.64], [0.0, 16.17, 10.68], [1.99, 18.12, 10.67], [1.99, 18.24, 12.64], [1.99, 20.1, 12.64], [0.0, 18.13, 12.64], [0.0, 16.16, 14.63], [1.99, 18.13, 14.63], [1.99, 18.24, 16.62], [1.99, 20.1, 16.62], [0.0, 18.13, 16.62], [0.0, 16.16, 18.61], [1.99, 18.13, 18.61], [1.93, 18.23, 20.54], [2.0, 20.07, 20.59], [0.04, 18.09, 20.57], [3.96, 16.12, 22.62], [2.02, 18.04, 22.52], [1.89, 18.19, 24.39], [2.03, 19.99, 24.47], [0.07, 18.09, 24.41], [2.05, 7.51, 50.87], [0.06, 6.4, 50.63], [0.06, 8.65, 48.8], [2.05, 7.55, 47.04], [0.06, 6.44, 46.4], [2.05, 7.52, 44.65], [0.06, 6.41, 44.03], [0.07, 8.67, 42.25], [2.05, 7.55, 40.47], [0.06, 6.44, 39.84], [2.05, 7.52, 38.09], [0.06, 6.41, 37.47], [0.07, 8.67, 35.69], [2.05, 7.55, 33.91], [0.06, 6.44, 33.29], [2.05, 7.61, 31.52], [0.06, 6.49, 30.92], [0.05, 8.72, 29.15], [2.04, 7.61, 27.38], [0.04, 6.51, 26.83], [0.06, 4.14, 50.87], [2.05, 3.04, 50.63], [2.05, 5.28, 48.8], [0.06, 4.18, 47.04], [2.05, 3.08, 46.4], [0.07, 4.16, 44.65], [2.05, 3.05, 44.03], [2.05, 5.3, 42.25], [0.06, 4.19, 40.47], [2.05, 3.08, 39.84], [0.07, 4.16, 38.09], [2.05, 3.05, 37.47], [2.05, 5.3, 35.69], [0.06, 4.19, 33.91], [2.05, 3.08, 33.29], [0.07, 4.22, 31.51], [2.05, 3.11, 30.89], [2.05, 5.39, 29.16], [0.07, 4.3, 27.5], [2.06, 3.34, 26.82], [2.05, 0.78, 50.87], [0.06, 19.86, 50.63], [0.06, 1.92, 48.8], [2.05, 0.82, 47.04], [0.06, 19.9, 46.4], [2.05, 0.79, 44.65], [0.06, 19.87, 44.03], [0.07, 1.94, 42.25], [2.05, 0.82, 40.47], [0.06, 19.9, 39.84], [2.05, 0.79, 38.09], [0.06, 19.87, 37.47], [0.07, 1.94, 35.69], [2.05, 0.82, 33.91], [0.06, 19.9, 33.29], [2.06, 0.84, 31.48], [0.07, 19.94, 30.85], [0.06, 2.02, 29.11], [2.05, 1.01, 27.29], [0.07, 20.02, 26.91], [0.06, 17.6, 50.87], [2.05, 16.5, 50.63], [2.05, 18.74, 48.8], [0.06, 17.64, 47.04], [2.05, 16.54, 46.4], [0.07, 17.62, 44.65], [2.05, 16.51, 44.03], [2.05, 18.76, 42.25], [0.06, 17.65, 40.47], [2.05, 16.54, 39.84], [0.07, 17.62, 38.09], [2.05, 16.51, 37.47], [2.05, 18.76, 35.69], [0.06, 17.65, 33.91], [2.05, 16.54, 33.29], [0.07, 17.7, 31.48], [2.05, 16.61, 30.86], [2.05, 18.85, 29.02], [0.07, 17.72, 27.3], [2.06, 16.55, 26.73], [2.05, 14.24, 50.87], [0.06, 13.13, 50.63], [0.06, 15.38, 48.8], [2.05, 14.28, 47.04], [0.06, 13.17, 46.4], [2.05, 14.25, 44.65], [0.06, 13.14, 44.03], [0.07, 15.4, 42.25], [2.05, 14.28, 40.47], [0.06, 13.17, 39.84], [2.05, 14.25, 38.09], [0.06, 13.14, 37.47], [0.07, 15.4, 35.69], [2.05, 14.28, 33.91], [0.06, 13.17, 33.29], [2.05, 14.36, 31.49], [0.06, 13.25, 30.88], [0.06, 15.5, 29.1], [2.05, 14.34, 27.38], [0.06, 13.28, 26.74], [0.06, 10.87, 50.87], [2.05, 9.77, 50.63], [2.05, 12.01, 48.8], [0.06, 10.91, 47.04], [2.05, 9.81, 46.4], [0.07, 10.89, 44.65], [2.05, 9.78, 44.03], [2.05, 12.03, 42.25], [0.06, 10.92, 40.47], [2.05, 9.81, 39.84], [0.07, 10.89, 38.09], [2.05, 9.78, 37.47], [2.05, 12.03, 35.69], [0.06, 10.92, 33.91], [2.05, 9.81, 33.29], [0.06, 10.99, 31.5], [2.05, 9.86, 30.89], [2.05, 12.13, 29.13], [0.06, 11.02, 27.38], [2.04, 9.87, 27.19]], "relaxed_positions_A": [[0.01, 0.02, 6.78], [1.98, 1.97, 6.73], [2.0, 2.07, 8.62], [1.99, 3.97, 8.63], [3.97, 1.98, 8.64], [0.0, 0.01, 10.68], [1.99, 1.97, 10.67], [1.99, 2.09, 12.64], [1.99, 3.95, 12.64], [0.0, 1.97, 12.64], [0.0, 0.01, 14.63], [1.99, 1.97, 14.63], [1.99, 2.09, 16.62], [1.99, 3.95, 16.62], [0.0, 1.97, 16.62], [0.0, 0.01, 18.61], [1.99, 1.97, 18.61], [1.92, 2.13, 20.63], [2.01, 3.99, 20.63], [0.04, 2.0, 20.59], [3.94, 20.16, 22.56], [2.01, 1.96, 22.57], [1.87, 1.86, 24.54], [2.02, 3.69, 24.79], [0.06, 1.77, 24.52], [0.01, 4.06, 6.78], [1.98, 6.01, 6.73], [2.0, 6.11, 8.62], [1.99, 8.01, 8.63], [3.97, 6.02, 8.64], [0.0, 4.05, 10.68], [1.99, 6.01, 10.67], [1.99, 6.13, 12.64], [1.99, 7.99, 12.64], [0.0, 6.01, 12.64], [0.0, 4.05, 14.63], [1.99, 6.01, 14.63], [1.99, 6.13, 16.62], [1.99, 7.99, 16.62], [0.0, 6.01, 16.62], [0.0, 4.05, 18.61], [1.99, 6.01, 18.61], [1.91, 6.08, 20.59], [2.01, 7.95, 20.61], [0.05, 5.99, 20.65], [3.95, 4.02, 22.87], [2.0, 5.99, 22.74], [1.99, 6.36, 24.58], [1.98, 8.11, 24.42], [0.01, 6.14, 24.75], [0.01, 8.1, 6.78], [1.98, 10.04, 6.73], [2.0, 10.15, 8.62], [1.99, 12.04, 8.63], [3.97, 10.06, 8.64], [0.0, 8.09, 10.68], [1.99, 10.05, 10.67], [1.99, 10.16, 12.64], [1.99, 12.03, 12.64], [0.0, 10.05, 12.64], [0.0, 8.09, 14.63], [1.99, 10.05, 14.63], [1.99, 10.16, 16.62], [1.99, 12.03, 16.62], [0.0, 10.05, 16.62], [0.0, 8.09, 18.61], [1.99, 10.05, 18.61], [1.95, 10.2, 20.56], [2.01, 12.05, 20.57], [0.03, 10.06, 20.56], [0.0, 8.12, 22.56], [1.99, 10.11, 22.51], [2.11, 10.25, 24.39], [2.01, 12.06, 24.5], [3.92, 10.08, 24.41], [0.01, 12.13, 6.78], [1.98, 14.08, 6.73], [2.0, 14.19, 8.62], [1.99, 16.08, 8.63], [3.97, 14.09, 8.64], [0.0, 12.13, 10.68], [1.99, 14.09, 10.67], [1.99, 14.2, 12.64], [1.99, 16.07, 12.64], [0.0, 14.09, 12.64], [0.0, 12.13, 14.63], [1.99, 14.09, 14.63], [1.99, 14.2, 16.62], [1.99, 16.07, 16.62], [0.0, 14.09, 16.62], [0.0, 12.13, 18.61], [1.99, 14.09, 18.61], [1.94, 14.21, 20.56], [2.01, 16.03, 20.57], [0.04, 14.08, 20.6], [0.02, 12.18, 22.62], [2.01, 14.14, 22.66], [1.93, 14.18, 24.59], [2.03, 16.07, 24.67], [0.07, 14.0, 24.71], [0.01, 16.17, 6.78], [1.98, 18.12, 6.73], [2.0, 18.23, 8.62], [1.99, 20.12, 8.63], [3.97, 18.13, 8.64], [0.0, 16.17, 10.68], [1.99, 18.12, 10.67], [1.99, 18.24, 12.64], [1.99, 20.1, 12.64], [0.0, 18.13, 12.64], [0.0, 16.16, 14.63], [1.99, 18.13, 14.63], [1.99, 18.24, 16.62], [1.99, 20.1, 16.62], [0.0, 18.13, 16.62], [0.0, 16.16, 18.61], [1.99, 18.13, 18.61], [1.93, 18.24, 20.56], [2.0, 20.08, 20.58], [0.04, 18.09, 20.56], [3.96, 16.12, 22.62], [2.01, 18.03, 22.52], [1.88, 18.19, 24.4], [2.02, 19.99, 24.44], [0.07, 18.09, 24.39], [2.05, 7.52, 50.85], [0.06, 6.41, 50.62], [0.06, 8.66, 48.79], [2.05, 7.56, 47.03], [0.06, 6.45, 46.39], [2.05, 7.53, 44.64], [0.06, 6.42, 44.01], [0.06, 8.68, 42.23], [2.05, 7.57, 40.45], [0.06, 6.45, 39.83], [2.05, 7.53, 38.08], [0.06, 6.42, 37.45], [0.06, 8.68, 35.68], [2.05, 7.57, 33.9], [0.06, 6.45, 33.27], [2.05, 7.61, 31.54], [0.06, 6.48, 30.94], [0.05, 8.7, 29.16], [2.04, 7.6, 27.35], [0.04, 6.52, 26.78], [0.06, 4.15, 50.85], [2.05, 3.05, 50.62], [2.05, 5.29, 48.79], [0.06, 4.2, 47.03], [2.05, 3.09, 46.39], [0.06, 4.17, 44.64], [2.05, 3.06, 44.01], [2.05, 5.31, 42.23], [0.06, 4.2, 40.45], [2.05, 3.09, 39.83], [0.06, 4.17, 38.08], [2.05, 3.06, 37.45], [2.05, 5.31, 35.68], [0.06, 4.2, 33.9], [2.05, 3.09, 33.27], [0.06, 4.22, 31.54], [2.05, 3.11, 30.92], [2.05, 5.37, 29.16], [0.06, 4.3, 27.46], [2.06, 3.34, 26.79], [2.05, 0.79, 50.85], [0.06, 19.87, 50.62], [0.06, 1.93, 48.79], [2.05, 0.83, 47.03], [0.06, 19.91, 46.39], [2.05, 0.8, 44.64], [0.06, 19.88, 44.01], [0.06, 1.95, 42.23], [2.05, 0.84, 40.45], [0.06, 19.91, 39.83], [2.05, 0.8, 38.08], [0.06, 19.88, 37.45], [0.06, 1.95, 35.68], [2.05, 0.84, 33.9], [0.06, 19.91, 33.27], [2.05, 0.84, 31.5], [0.07, 19.94, 30.86], [0.06, 2.04, 29.11], [2.05, 1.01, 27.25], [0.06, 20.02, 26.89], [0.06, 17.61, 50.85], [2.05, 16.51, 50.62], [2.05, 18.75, 48.79], [0.06, 17.66, 47.03], [2.05, 16.55, 46.39], [0.06, 17.63, 44.64], [2.05, 16.52, 44.01], [2.05, 18.77, 42.23], [0.06, 17.66, 40.45], [2.05, 16.55, 39.83], [0.06, 17.63, 38.08], [2.05, 16.52, 37.45], [2.05, 18.77, 35.68], [0.06, 17.66, 33.9], [2.05, 16.55, 33.27], [0.06, 17.71, 31.51], [2.05, 16.62, 30.87], [2.05, 18.86, 29.03], [0.07, 17.71, 27.27], [2.06, 16.55, 26.7], [2.05, 14.25, 50.85], [0.06, 13.14, 50.62], [0.06, 15.39, 48.79], [2.05, 14.29, 47.03], [0.06, 13.18, 46.39], [2.05, 14.26, 44.64], [0.06, 13.15, 44.01], [0.06, 15.41, 42.23], [2.05, 14.3, 40.45], [0.06, 13.18, 39.83], [2.05, 14.26, 38.08], [0.06, 13.15, 37.45], [0.06, 15.41, 35.68], [2.05, 14.3, 33.9], [0.06, 13.18, 33.27], [2.05, 14.37, 31.51], [0.06, 13.25, 30.9], [0.06, 15.51, 29.1], [2.05, 14.34, 27.35], [0.06, 13.27, 26.74], [0.06, 10.88, 50.85], [2.05, 9.78, 50.62], [2.05, 12.02, 48.79], [0.06, 10.93, 47.03], [2.05, 9.82, 46.39], [0.06, 10.9, 44.64], [2.05, 9.79, 44.01], [2.05, 12.04, 42.23], [0.06, 10.93, 40.45], [2.05, 9.82, 39.83], [0.06, 10.9, 38.08], [2.05, 9.79, 37.45], [2.05, 12.04, 35.68], [0.06, 10.93, 33.9], [2.05, 9.82, 33.27], [0.06, 10.98, 31.52], [2.04, 9.87, 30.91], [2.05, 12.14, 29.15], [0.06, 11.0, 27.37], [2.04, 9.87, 27.17]], "largest_force_eV_per_A": 0.05}, "notes_on_the_results": {"warnings": ["In r²SCAN's narrower gaps the two crystals' bands overlap, so charge that passes between them may make the offsets too small."]}, "run_times": ["structure search with the learned potential PET-MAD and D3 (245 atoms): 1,179 s on 16 vCPUs (AMD EPYC).", "r²SCAN+rVV10 potentials and edges of a bulk crystal in our DFT code, 2 runs (5 atoms): 7 to 8 s each on 16 vCPUs (AMD EPYC, Intel Xeon).", "HSE06 band edges of a bulk crystal in our DFT code, 2 runs (5 atoms): 13 to 14 s each on 16 vCPUs (Intel Xeon).", "r²SCAN+rVV10 relaxation of a slab in our DFT code, 6 runs (120 to 245 atoms): 125 to 4,233 s each on 16 vCPUs (AMD EPYC, Intel Xeon).", "r²SCAN+rVV10 single point of a slab in our DFT code, 2 runs (245 atoms): 401 to 1,148 s each on 60 vCPUs (AMD EPYC, Intel Xeon).", "r²SCAN+rVV10 single point of a slab in our DFT code, 3 runs (120 to 125 atoms): 130 to 226 s each on 16 vCPUs (AMD EPYC, Intel Xeon)."]}